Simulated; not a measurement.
{"subject": "Segregation of B to the Σ9 (221)[1-10] symmetric tilt boundary of Mo (bcc)", "series": ["Guests at the Σ9 (221)[1-10] symmetric tilt boundary of Mo (bcc), in which the guest changes", "B at the grain boundaries of Mo (bcc), in which the boundary changes", "B at the Σ9 (221)[1-10] symmetric tilt boundary of bcc metals, in which the host changes"], "method": "Plane-wave PAW r²SCAN, at a cutoff of 450 eV, with no spin–orbit coupling, zero-point energy or entropy. The periodic cell has 144 sites and one guest for every 0.89 nm² of the boundary, 9.5 Å from its images. Its size is fixed, and its second boundary, whose atoms are held, is 12.9 Å away. The learned potential PET-MAD proposed forms at the boundary from 78 starts. r²SCAN relaxed 8 of those forms, mostly the likeliest to be lowest. The perfect crystal, in a cell of 128 sites, was searched likewise. The starts had the guest both on sites and in holes, and an atom that it replaces goes to the perfect crystal. A guest beside a vacancy wasn't tried, and a large one may lie lower there. Relaxations ran to 0.015 eV/Å, looser than the program's default, on 4 k-points with a Gaussian smearing of 0.25 eV. Each energy is a single point on 26 k-points, at a smearing of 0.15 eV, with a search for lower electronic states, extrapolated to no smearing. In those the program solves a few k-points and interpolates to the rest, which isn't its default, and the search's trials take a coarser mesh. The other cells' meshes are about as dense. The other methods are such single points on r²SCAN's lowest structures, scaled to their own volume of Mo: PBEsol (300 eV, lengths × 0.9932) and RPBE (300 eV, lengths × 1.008). Neighbours are an element's atoms up to 1.25 times as far as its nearest. A segregation energy is a form's energy less that of the guest's lowest form in the perfect crystal, so a negative one means that the boundary binds it. Whether the guest would dissolve or precipitate isn't tested.", "known_errors": "In our tests on 14 cases in metals, twice the area moved the lowest segregation energy by 0.04 eV on average (6% of the mean size, and at most 0.20 eV), and the change in the work of separation by 0.05 eV on average (5% of the mean size, and at most 0.39 eV). Harder searches on other potentials found a form over 0.05 eV lower, in the bulk or at the boundary, in none of 40 random cases, and on the faces in 1 of 40.", "lab_check": "This sort missed its lab check, of segregation energies in metals. Differences between guests' enthalpies in one metal were off by 0.43 eV, or 139% of their measured size. The median of three of our higher-energy boundaries stood for a polycrystal. Ours is the lowest site's energy at 0 K, while a measurement is made hot, and averages over many sites.", "clean_boundary": {"method": "r²SCAN", "crystal": "bcc", "sigma": 9, "disorientation_deg": 38.94, "energy_J_m2": 2.258, "excess_volume_A": 0.25, "work_of_separation_J_m2": 4.32, "roomiest_hole_radius_A": 2.11, "roomiest_hole_radius_in_the_bulk_A": 1.76, "repeat_in_coincidence_cells": 1, "found_by": "A search of 2,427 trials on interatomic potentials, ranked by the learned PET-MAD, varied the grains' slide, the boundary's number of atoms and its repeat, at the crystal's composition. r²SCAN relaxed the lowest candidates, and this is the lowest of those that ended soundly, or the simplest that ties with it. Another form lies within 3% of its energy."}, "in_the_perfect_crystal": [{"form": "interstitial", "r²SCAN": {"nearest_site_of_the_clean_cell_A": 1.58, "guest_to_neighbours_A": {"Mo": [1.98, 1.98, 2.2, 2.2, 2.21, 2.21]}, "guest_Voronoi_volume_A3": 9.6, "largest_move_of_the_host_A": 0.41, "guest_Bader_charge_e": -1.09}}, {"form": "in place of Mo", "r²SCAN": {"site_without_the_guest": {"neighbours": "14 Mo at a mean 2.91 Å", "Voronoi_volume_A3": 15.6}, "guest_off_that_site_A": 0.5, "guest_to_neighbours_A": {"Mo": [2.45, 2.45, 2.45, 2.46, 2.62, 3.02, 3.02, 3.03, 3.03]}, "guest_Voronoi_volume_A3": 14.9, "largest_move_of_the_host_A": 0.05, "guest_Bader_charge_e": -0.77, "above_the_lowest_eV": 0.35}}], "at_the_boundary": [{"form": "interstitial, 0.8 Å from the plane", "such_places_per_nm2": 3.36, "r²SCAN": {"nearest_site_of_the_clean_cell_A": 1.84, "guest_to_neighbours_A": {"Mo": [2.2, 2.29, 2.3, 2.57, 2.69, 2.69, 2.7, 2.71, 2.72, 2.73]}, "guest_Voronoi_volume_A3": 12.3, "largest_move_of_the_host_A": 0.35, "guest_Bader_charge_e": -0.9, "segregation_energy_eV": -2.95}}, {"form": "in place of Mo, 0.5 Å from the plane (the tightest site)", "such_places_per_nm2": 3.36, "r²SCAN": {"site_without_the_guest": {"neighbours": "10 Mo at a mean 2.74 Å", "Voronoi_volume_A3": 14.9}, "guest_to_neighbours_A": {"Mo": [2.26, 2.35, 2.37, 2.53, 2.73, 2.73, 2.74, 2.75, 2.77, 2.78]}, "guest_Voronoi_volume_A3": 12.9, "largest_move_of_the_host_A": 0.21, "guest_Bader_charge_e": -0.91, "segregation_energy_eV": -2.64}}, {"form": "interstitial, 0.6 Å from the plane", "such_places_per_nm2": 3.36, "r²SCAN": {"nearest_site_of_the_clean_cell_A": 1.84, "guest_to_neighbours_A": {"Mo": [2.17, 2.2, 2.25, 2.56, 2.56, 2.63, 2.63, 2.67, 2.67]}, "guest_Voronoi_volume_A3": 11.9, "largest_move_of_the_host_A": 1.04, "guest_Bader_charge_e": -0.92, "segregation_energy_eV": -2.56}}, {"form": "interstitial, 2.0 Å from the plane", "such_places_per_nm2": 3.36, "r²SCAN": {"nearest_site_of_the_clean_cell_A": 1.01, "guest_to_neighbours_A": {"Mo": [2.13, 2.15, 2.41, 2.48, 2.5]}, "guest_Voronoi_volume_A3": 12.5, "largest_move_of_the_host_A": 1.14, "guest_Bader_charge_e": -0.9, "segregation_energy_eV": -2.49}}, {"form": "in place of Mo, 1.8 Å from the plane", "such_places_per_nm2": 3.36, "r²SCAN": {"site_without_the_guest": {"neighbours": "7 Mo at a mean 2.68 Å", "Voronoi_volume_A3": 16.2}, "guest_off_that_site_A": 0.51, "guest_to_neighbours_A": {"Mo": [2.23, 2.24, 2.35, 2.54, 2.57, 2.67, 2.7]}, "guest_Voronoi_volume_A3": 13.0, "largest_move_of_the_host_A": 0.63, "guest_Bader_charge_e": -0.92, "segregation_energy_eV": -2.16}}], "lowest_form": {"segregation_energy_eV": {"r²SCAN": -2.95, "PBEsol": -2.9, "RPBE": -2.6}, "agreement": "The methods agree on the sign. In r²SCAN, PBEsol and RPBE the boundary binds the guest. They span 0.35 eV, or 12% of the largest."}, "cohesion": {"method": "The cell is parted at the weakest cut that was found for the clean boundary (others may be as weak) by 13 Å of vacuum, with a dipole correction, and relaxed. The change in the work of separation is the guest's energy on the faces less that in its lowest form at the boundary (Rice and Wang's measure), so a positive one strengthens it and a negative one embrittles it. This is ideal brittle parting, with no plasticity, and it matters only as far as the guest gathers there. r²SCAN relaxed 3 of the potential's forms on the faces.", "lab_check": "This sort passed its lab check, of the sign of a guest's effect on cohesion in metals. Most of those measurements are loose, and the size of the change is unchecked.", "with_the_guest_in_its_lowest_form_on_or_just_under_either_face": {"form": "added, 0.4 Å beneath the outermost plane of a face, though open to the vacuum, near a site of Mo, whose atom it has pushed out", "r²SCAN": {"site_without_the_guest": {"neighbours": "6 Mo at a mean 2.74 Å"}, "guest_off_that_site_A": 0.69, "guest_to_neighbours_A": {"Mo": [2.24, 2.24, 2.29, 2.31, 2.39]}, "largest_move_of_the_host_but_for_the_pushed_atom_A": 0.15, "guest_Bader_charge_e": -0.9, "change_in_work_function_eV": -0.01, "segregation_energy_eV": -2.29}, "change_in_work_of_separation_eV_per_guest": {"r²SCAN": 0.67, "PBEsol": 0.66, "RPBE": 0.57}, "at_this_coverage": {"r²SCAN": {"J_m2": 0.12, "percent_of_the_clean_work": 2.8}}, "agreement": "The methods agree on the sign. In r²SCAN, PBEsol and RPBE it raises the work of separation of the boundary. They span 0.10 eV, or 15% of the largest."}, "with_the_guest_left_where_that_cut_finds_it": {"form": "added, in the outermost plane of a face", "r²SCAN": {"guest_to_neighbours_A": {"Mo": [2.14, 2.3, 2.5, 2.51, 2.64, 2.64]}, "largest_move_of_the_host_A": 0.26, "guest_Bader_charge_e": -0.87, "change_in_work_function_eV": 0.16, "segregation_energy_eV": -2.21}, "change_in_work_of_separation_eV_per_guest": {"r²SCAN": 0.74, "PBEsol": 0.73, "RPBE": 0.7}, "at_this_coverage": {"r²SCAN": {"J_m2": 0.13, "percent_of_the_clean_work": 3.1}}, "agreement": "The methods agree on the sign. In r²SCAN, PBEsol and RPBE it raises the work of this parting, which isn't the easiest. They span 0.04 eV, or 5% of the largest."}}, "structure": {"about": "The lowest form at the boundary, relaxed in r²SCAN, in Å, from the guest outwards. The boundary is normal to z.", "cell": [[6.684, 6.684, 0.0], [-6.684, 6.684, 0.0], [0.0, 0.0, 25.712]], "atoms": "B 0.00 0.00 0.00; Mo -0.01 0.70 2.08; Mo -0.01 -1.97 -1.15; Mo -0.01 1.04 -2.05; Mo -0.01 -2.24 1.26; Mo 2.19 -0.46 -1.48; Mo 2.11 1.68 0.00; Mo -2.21 -0.46 -1.48; Mo -2.12 1.68 0.00; Mo 2.22 -0.84 1.33; Mo -2.24 -0.84 1.33; Mo -0.01 3.25 -0.31; Mo -0.01 -1.19 -3.63; Mo -0.01 -1.57 3.64; Mo 2.25 2.08 2.58; Mo -2.27 2.08 2.58; Mo 2.24 -3.52 -0.24; Mo -2.25 -3.52 -0.24; Mo 2.21 2.53 -2.49; Mo -2.23 2.53 -2.49; Mo 2.23 -2.69 -3.02; Mo -2.25 -2.69 -3.02; Mo 2.24 -0.11 4.06; Mo -2.26 -0.11 4.07; Mo 2.22 0.30 -4.09; Mo -2.24 0.30 -4.09; Mo -0.01 3.59 3.07; Mo 4.45 0.65 1.76; Mo -4.47 0.65 1.76; Mo -0.01 1.39 4.65; Mo 2.20 -3.10 3.05; Mo -2.22 -3.10 3.05; Mo -0.01 -4.19 -2.52; Mo 4.43 -1.85 -1.05; Mo 4.42 1.05 -1.90; Mo -4.45 -1.85 -1.05; Mo -0.01 -4.94 -0.01; Mo -4.44 1.05 -1.90; Mo -0.01 1.80 -4.62; Mo 2.22 4.28 1.29; Mo -2.23 4.28 1.29; Mo -0.01 4.01 -3.02; Mo -0.01 -4.59 2.53; Mo 4.44 -1.17 -3.56; Mo -4.46 -1.17 -3.56; Mo 4.44 -1.55 3.60; Mo -4.46 -1.55 3.60; Mo -0.01 5.80 1.34; Mo -0.01 -3.41 -5.13; Mo -0.01 -0.42 -6.19; Mo -0.01 -0.86 6.19; Mo 2.22 2.85 5.16; Mo -2.25 2.85 5.16; Mo 2.22 -1.91 -5.66; Mo -2.24 -1.91 -5.66; Mo -0.01 6.25 -1.46; Mo -0.01 -3.85 5.14; Mo 2.22 3.28 -5.12; Mo -2.24 3.28 -5.12; Mo 2.22 -2.34 5.66; Mo -2.24 -2.34 5.66; Mo 4.46 1.37 4.59; Mo -4.48 1.37 4.59; Mo 4.44 1.80 -4.59; Mo -4.46 1.80 -4.59; Mo 2.23 0.63 6.71; Mo -2.25 0.63 6.71; Mo -0.01 4.36 5.66; Mo 2.22 1.07 -6.71; Mo -2.24 1.07 -6.71; Mo -0.01 4.78 -5.65; Mo -0.01 2.11 7.23; Mo -0.01 -6.38 -4.06; Mo 4.45 -0.42 -6.17; Mo -4.47 -0.42 -6.17; Mo 4.45 -0.85 6.18; Mo -0.01 2.57 -7.22; Mo -4.47 -0.85 6.18; Mo -0.01 6.58 4.02; Mo -0.01 -2.61 -7.73; Mo -0.01 -3.09 7.76; Mo 2.22 -4.12 -7.22; Mo -2.24 -4.12 -7.22; Mo 2.22 -1.14 -8.29; Mo -2.24 -1.14 -8.29; Mo 2.22 -1.61 8.28; Mo -2.24 -1.61 8.28; Mo 4.45 2.11 7.22; Mo -0.01 -5.61 -6.70; Mo -4.47 2.11 7.22; Mo -0.01 -0.12 8.80; Mo 2.22 3.60 7.76; Mo -2.24 3.60 7.76; Mo -0.01 0.35 -8.84; Mo 2.22 4.07 -7.72; Mo -2.24 4.07 -7.73; Mo -0.01 -6.05 6.70; Mo 2.22 1.36 9.31; Mo -2.24 1.36 9.31; Mo 2.22 1.79 -9.25; Mo -2.24 1.79 -9.25; Mo -0.01 5.08 8.29; Mo 4.45 -0.12 8.80; Mo -4.47 -0.12 8.80; Mo 4.45 0.35 -8.84; Mo -4.47 0.35 -8.84; Mo -0.01 5.55 -8.29; Mo -0.01 2.85 9.86; Mo -0.01 3.36 -9.81; Mo -0.01 -1.80 -10.30; Mo -0.01 -4.89 -9.25; Mo 2.22 -3.32 -9.81; Mo -2.24 -3.32 -9.81; Mo -0.01 -2.36 10.37; Mo -0.01 -5.33 9.31; Mo 2.22 -3.83 9.86; Mo -2.24 -3.83 9.86; Mo 2.22 -0.88 10.93; Mo -2.24 -0.88 10.93; Mo 2.22 -0.39 -11.11; Mo -2.24 -0.39 -11.11; Mo 4.45 -1.80 -10.30; Mo -4.47 -1.80 -10.30; Mo -0.01 0.60 11.42; Mo 2.22 4.33 10.37; Mo -2.24 4.33 10.37; Mo -0.01 1.12 -11.53; Mo 2.22 2.64 -11.56; Mo -2.24 2.64 -11.56; Mo 2.22 2.02 11.82; Mo -2.24 2.02 11.82; Mo -0.01 -4.04 -11.56; Mo 4.44 0.60 11.42; Mo -4.47 0.60 11.42; Mo -0.01 5.80 10.94; Mo 4.45 1.12 -11.53; Mo -4.47 1.12 -11.53; Mo -0.01 -4.66 11.82; Mo -0.01 6.30 -11.11; Mo -0.01 -1.57 12.84; Mo -0.01 3.63 12.54; Mo 2.22 -3.05 12.54; Mo -2.24 -3.05 12.54; Mo 4.45 -1.57 12.84; Mo -4.47 -1.57 12.84"}, "run_times": ["relaxations with the learned potential PET-MAD, which propose the guest's sites, 4 runs (128 to 144 atoms): 59 to 350 s each on 16 vCPUs (AMD EPYC).", "r²SCAN relaxation, 16 runs (128 to 145 atoms): 170 to 1,328 s each on 8 vCPUs (AMD EPYC, Intel Xeon).", "r²SCAN single point, with a search for lower electronic states, in the DFT code, 2 runs (128 to 144 atoms): 340 to 1,186 s each on 16 vCPUs (AMD EPYC).", "r²SCAN single point, with a search for lower electronic states, in the DFT code, 2 runs (129 to 145 atoms): 31 to 79 s each on one H100.", "r²SCAN single point, with a search for lower electronic states, in the DFT code, 8 runs (128 to 145 atoms): 36 to 64 s each on one H200.", "PBEsol stresses of the perfect crystal, for its lattice, in the DFT code (1 atoms): 5 s on 16 vCPUs (AMD EPYC).", "PBEsol single point, with a search for lower electronic states, in the DFT code, 5 runs (129 to 145 atoms): 23 to 28 s each on one H200.", "PBEsol single point, with a search for lower electronic states, in the DFT code (128 atoms): 144 s on 16 vCPUs (AMD EPYC).", "RPBE stresses of the perfect crystal, for its lattice, in the DFT code (1 atoms): 4 s on 16 vCPUs (AMD EPYC).", "RPBE single point, with a search for lower electronic states, in the DFT code, 2 runs (129 to 145 atoms): 24 to 34 s each on one H100.", "RPBE single point, with a search for lower electronic states, in the DFT code (128 atoms): 100 s on 16 vCPUs (AMD EPYC).", "RPBE single point, with a search for lower electronic states, in the DFT code, 4 runs (144 to 145 atoms): 20 to 29 s each on one H200.", "r²SCAN relaxation, in which at least one calculation stopped for want of memory: 480 s on 8 vCPUs (AMD EPYC).", "r²SCAN relaxation, 3 runs (144 to 145 atoms): 18 to 20 s each on one H200.", "r²SCAN relaxation (143 atoms): 1,083 s on 16 vCPUs (Intel Xeon).", "r²SCAN relaxation, 2 runs (144 to 145 atoms): 17 to 19 s each on one H100.", "PBEsol single point, with a search for lower electronic states, in the DFT code (145 atoms): 32 s on one H100."]}